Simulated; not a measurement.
{"material": "P4₂/nmc ZrO₂(100) on Cm ScAl₃N₄(010) [wurtzite (11-20)]", "family": "junctions of semiconductors and insulators", "design": {"substrate": "ScAl3N4", "film": "ZrO2 P4_2/nmc", "fit": 1}, "method": "One abrupt interface between two stoichiometric slabs in vacuum, at 0 K, with the film strained to the substrate. Indices are on the axes of each space group's standard setting. Each crystal was relaxed beforehand in r²SCAN+rVV10 in VASP. The learned potential PET-MAD ranked its faces and endings, and with D3 chose the arrangement, and but for magnetic metals and some other magnets set the film's thinning and inner displacements and each slab's far face, which DFT holds as they are. r²SCAN+rVV10 in our DFT code (PAW, 480 eV, dipole correction) relaxed up to 6 Å on each side of the interface, and the same atoms of each slab alone, for up to three pairs of endings. The values are those of the pair with the highest work of separation less the cost of its two cuts, which is the potential's less what the bare slabs gain in DFT. Band edges are those of the unstrained bulk crystals in HSE06, plus any spin–orbit shift from r²SCAN in VASP, lined up by the atoms' potentials in each slab's middle, and followed to the interface along any field there.", "check_against_measurements": {"summary": "The valence offsets were compared with published measurements on 103 pairs, whatever face was measured, and the conduction offsets on 40, many of them derived from measured gaps. They were 0.91 and 0.93 eV off (root mean square). Half of the valence offsets were within 0.38 eV, but 19 missed by over 1 eV, and the worst by 3.9 eV. Sorted afterwards, those with a face that is said to be made neutral by a partly filled plane, or with a warning of a field, did no better than predicting no change, and those with a gap of over 6 eV were about 1.2 eV off. The work and the dipole are unchecked. About a fifth of the library was added after this comparison: most of its magnets, ordered alloys and semimetals, every crystal of over 24 atoms, and those with Pr, Nd or a noble gas.", "properties": {"valence offset": {"bar": "missed, with a mean error in a change of 0.92 eV, against a bar of 0.35 and 1.76 for predicting no change", "least_change_taken_as_resolved": "0.95 eV"}, "conduction offset": {"bar": "missed, with a mean error in a change of 0.70 eV, against a bar of 0.35 and 1.42 for predicting no change", "least_change_taken_as_resolved": "0.95 eV"}}}, "known_limit": "Our DFT code often warns that a k-mesh, which is shifted off Γ, lacks the crystal's symmetry. For 107 bulk crystals with that warning, the HSE06 gaps were within 0.1 eV of VASP's. Its effect on the slabs is untested.", "warnings": ["ScAl₃N₄ is a small ordered cell, which stands for a crystal whose mixed atoms are usually disordered. Its gap and band edges may differ from a random one's by a few tenths of an eV.", "Nothing tests how far the two crystals would react in time, or whether this interface could be grown. Other faces, endings or oxygen contents can give very different values."], "caution": "Some of these results are doubtful; see the notes after them.", "substrate": {"formula": "ScAl3N4", "space_group": "Cm", "lattice_lengths_A": [11.554, 3.202, 5.592], "face": "(010)", "cells_in_the_ending": 1, "outer_planes_before_relaxing": "ScAl₃N₄, ScAl₃N₄ at 1.6 Å", "on_the_relaxed_bare_face": "each element's outermost atom lies at a depth of 0.0 Å for Sc, 0.1 Å for N and 0.4 Å for Al", "hse06_gap_eV": 5.04, "r2scan_rvv10_gap_without_spin_orbit_coupling_eV": 4.23, "spin_orbit_coupling_included": false, "bare_ionisation_energy_eV": 6.02, "bare_electron_affinity_eV": 0.98}, "film": {"formula": "ZrO2", "space_group": "P4_2/nmc", "lattice_lengths_A": [3.596, 3.596, 5.201], "face": "(100)", "cells_in_the_ending": 1, "outer_planes_before_relaxing": "ZrO₂, ZrO₂ at 1.8 Å", "on_the_relaxed_bare_face": "each element's outermost atom lies at a depth of 0.0 Å for O and 0.4 Å for Zr", "note": "The lattice lengths are the unstrained crystal's, and the bare levels the strained film's.", "hse06_gap_eV": 5.69, "r2scan_rvv10_gap_without_spin_orbit_coupling_eV": 4.58, "spin_orbit_coupling_included": true, "bare_ionisation_energy_eV": 6.84, "bare_electron_affinity_eV": 1.15}, "fit": "6 cells of ZrO₂(100) on 2 of ScAl₃N₄(010), with [001] along [101], in 113.1 Å² and 390 atoms; the film is strained by +3.7% and −2.8% in the plane and −1.4% along its normal", "values": {"valence_offset_eV": -1.63, "conduction_offset_eV": -0.98, "work_of_separation_J_per_m2": 2.1, "shortest_distance_across_A": 1.76, "interface_dipole_eV": -0.81, "alignment": "staggered (type II), with the lower conduction edge in ZrO₂ and the higher valence edge in ScAl₃N₄"}, "standard_errors": {}, "definitions": {"valence_offset_eV": "The film's valence edge less the substrate's.", "conduction_offset_eV": "The film's conduction edge less the substrate's.", "work_of_separation_J_per_m2": "The energy to part the interface into two relaxed slabs, with the film still strained.", "shortest_distance_across_A": "The shortest distance between an atom of the substrate and one of the film.", "interface_dipole_eV": "How far joining raises the film's levels against the substrate's, from where a common vacuum level puts them."}, "search": ["the learned potential PET-MAD, with D3's dispersion, relaxed 32 placings, and has a work of separation of 2.20 J/m² for this one", "ScAl₃N₄ ends, before relaxing and in one cell of its face, in ScAl₃N₄, ScAl₃N₄ at 1.6 Å", "ZrO₂ ends, before relaxing and in one cell of its face, in ZrO₂, ZrO₂ at 1.8 Å", "ScAl₃N₄'s indices are on its ordered cell's axes, and its (010) is the (11-20) face of its parent wurtzite"], "other_endings": [], "bonding": "shortest distance across 1.76 Å (O–Al, the film's atom first); contacts within 1.17 times their covalent radii and 0.7 Å of both atoms' shortest: O–Al 5.3 per nm² at 1.76–2.00 Å, O–Sc 2.7 per nm² at 2.03–2.31 Å, Zr–N 6.2 per nm² at 2.19–2.33 Å", "structure": {"cell_A": [[0.0, 10.111, 0.0], [-11.184, 0.0, 0.0], [0.0, 0.0, 51.2]], "symbols": "Sc Al Al Al N N N N Sc Al Al Al N N N N Sc Al Al Al N N N N Sc Al Al Al N N N N Sc Al Al Al N N N N Sc Al Al Al N N N N Sc Al Al Al N N N N Sc Al Al Al N N N N Sc Al Al Al N N N N Sc Al Al Al N N N N Sc Al Al Al N N N N Sc Al Al Al N N N N Sc Al Al Al N N N N Sc Al Al Al N N N N Sc Al Al Al N N N N Sc Al Al Al N N N N Sc Al Al Al N N N N Sc Al Al Al N N N N Sc Al Al Al N N N N Sc Al Al Al N N N N Sc Al Al Al N N N N Sc Al Al Al N N N N Sc Al Al Al N N N N Sc Al Al Al N N N N Zr O O Zr O O Zr O O Zr O O Zr O O Zr O O Zr O O Zr O O Zr O O Zr O O Zr O O Zr O O Zr O O Zr O O Zr O O Zr O O Zr O O Zr O O Zr O O Zr O O Zr O O Zr O O Zr O O Zr O O Zr O O Zr O O Zr O O Zr O O Zr O O Zr O O Zr O O Zr O O Zr O O Zr O O Zr O O Zr O O Zr O O Zr O O Zr O O Zr O O Zr O O Zr O O Zr O O Zr O O Zr O O Zr O O Zr O O Zr O O Zr O O Zr O O Zr O O Zr O O Zr O O Zr O O Zr O O Zr O O Zr O O Zr O O Zr O O Zr O O Zr O O Zr O O Zr O O Zr O O Zr O O Zr O O", "substrate_atoms": 192, "positions_from_the_learned_potential_A": [[-2.88, 4.99, 6.86], [-1.11, 2.71, 7.43], [-2.58, 0.13, 7.31], [-1.18, 7.66, 7.34], [-0.95, 4.47, 7.14], [-2.73, 1.93, 7.22], [-1.04, 9.41, 6.94], [-2.81, 6.93, 7.22], [-5.57, 10.06, 8.53], [-3.72, 7.6, 8.67], [-5.61, 5.1, 8.63], [-3.76, 2.55, 8.68], [-3.59, 9.51, 8.67], [-5.59, 7.06, 8.69], [-3.86, 4.41, 8.55], [-5.59, 2.03, 8.73], [-2.82, 5.04, 10.21], [-0.91, 2.62, 10.32], [-2.75, 0.04, 10.28], [-0.96, 7.6, 10.3], [-0.82, 4.52, 10.27], [-2.77, 2.01, 10.28], [-1.01, 9.48, 10.21], [-2.81, 7.12, 10.3], [-5.59, 10.11, 11.86], [-3.69, 7.68, 11.86], [-5.56, 5.11, 11.86], [-3.73, 2.54, 11.86], [-3.59, 9.58, 11.86], [-5.55, 7.07, 11.86], [-3.83, 4.41, 11.86], [-5.59, 2.08, 11.86], [-2.79, 5.05, 13.46], [-0.89, 2.63, 13.46], [-2.76, 0.05, 13.46], [-0.93, 7.6, 13.46], [-0.8, 4.53, 13.46], [-2.76, 2.01, 13.46], [-1.04, 9.47, 13.46], [-2.79, 7.13, 13.46], [-5.59, 10.11, 15.06], [-3.69, 7.68, 15.06], [-5.56, 5.11, 15.06], [-3.73, 2.54, 15.06], [-3.59, 9.58, 15.06], [-5.55, 7.07, 15.06], [-3.83, 4.41, 15.06], [-5.59, 2.08, 15.06], [-2.79, 5.05, 16.67], [-0.89, 2.63, 16.67], [-2.76, 0.05, 16.67], [-0.93, 7.6, 16.67], [-0.8, 4.53, 16.67], [-2.76, 2.01, 16.67], [-1.04, 9.47, 16.67], [-2.79, 7.13, 16.67], [-5.59, 10.11, 18.27], [-3.69, 7.68, 18.27], [-5.56, 5.11, 18.27], [-3.73, 2.54, 18.27], [-3.59, 9.58, 18.27], [-5.55, 7.07, 18.27], [-3.83, 4.41, 18.27], [-5.59, 2.08, 18.27], [-2.83, 5.02, 19.95], [-0.91, 2.62, 19.83], [-2.76, 0.05, 19.87], [-0.96, 7.6, 19.84], [-0.83, 4.52, 19.83], [-2.78, 2.03, 19.86], [-1.04, 9.47, 19.87], [-2.8, 7.1, 19.84], [-5.58, 10.08, 21.5], [-3.71, 7.64, 21.41], [-5.56, 5.09, 21.52], [-3.78, 2.57, 21.45], [-3.58, 9.54, 21.45], [-5.57, 7.05, 21.46], [-3.82, 4.43, 21.65], [-5.62, 2.07, 21.46], [-2.82, 4.99, 23.43], [-0.99, 2.62, 22.91], [-2.8, 10.1, 23.11], [-1.01, 7.62, 23.0], [-0.86, 4.52, 22.93], [-2.79, 1.96, 22.97], [-1.04, 9.48, 23.22], [-2.8, 7.04, 22.97], [-5.81, 0.09, 24.67], [-3.77, 7.68, 24.37], [-5.69, 5.16, 24.7], [-3.73, 2.42, 24.48], [-3.95, 9.49, 24.47], [-5.52, 7.04, 24.63], [-4.09, 4.27, 25.02], [-5.55, 2.08, 24.59], [-8.47, 4.99, 6.86], [-6.7, 2.71, 7.43], [-8.17, 0.13, 7.31], [-6.78, 7.66, 7.34], [-6.54, 4.47, 7.14], [-8.33, 1.93, 7.22], [-6.63, 9.41, 6.94], [-8.4, 6.93, 7.22], [-11.16, 10.06, 8.53], [-9.32, 7.6, 8.67], [-0.02, 5.1, 8.63], [-9.35, 2.55, 8.68], [-9.18, 9.51, 8.67], [-11.18, 7.06, 8.69], [-9.46, 4.41, 8.55], [-11.18, 2.03, 8.73], [-8.41, 5.04, 10.21], [-6.5, 2.62, 10.32], [-8.34, 0.04, 10.28], [-6.55, 7.6, 10.3], [-6.41, 4.52, 10.27], [-8.36, 2.01, 10.28], [-6.6, 9.48, 10.21], [-8.4, 7.12, 10.3], [-11.18, 10.11, 11.86], [-9.28, 7.68, 11.86], [-11.15, 5.11, 11.86], [-9.32, 2.54, 11.86], [-9.19, 9.58, 11.86], [-11.14, 7.07, 11.86], [-9.43, 4.41, 11.86], [-11.18, 2.08, 11.86], [-8.39, 5.05, 13.46], [-6.48, 2.63, 13.46], [-8.35, 0.05, 13.46], [-6.53, 7.6, 13.46], [-6.39, 4.53, 13.46], [-8.35, 2.01, 13.46], [-6.63, 9.47, 13.46], [-8.39, 7.13, 13.46], [-11.18, 10.11, 15.06], [-9.28, 7.68, 15.06], [-11.15, 5.11, 15.06], [-9.32, 2.54, 15.06], [-9.19, 9.58, 15.06], [-11.14, 7.07, 15.06], [-9.43, 4.41, 15.06], [-11.18, 2.08, 15.06], [-8.39, 5.05, 16.67], [-6.48, 2.63, 16.67], [-8.35, 0.05, 16.67], [-6.53, 7.6, 16.67], [-6.39, 4.53, 16.67], [-8.35, 2.01, 16.67], [-6.63, 9.47, 16.67], [-8.39, 7.13, 16.67], [-11.18, 10.11, 18.27], [-9.28, 7.68, 18.27], [-11.15, 5.11, 18.27], [-9.32, 2.54, 18.27], [-9.19, 9.58, 18.27], [-11.14, 7.07, 18.27], [-9.43, 4.41, 18.27], [-11.18, 2.08, 18.27], [-8.37, 5.04, 19.89], [-6.49, 2.62, 19.86], [-8.35, 0.04, 19.86], [-6.53, 7.6, 19.86], [-6.37, 4.52, 19.89], [-8.35, 2.01, 19.84], [-6.62, 9.47, 19.88], [-8.38, 7.11, 19.81], [-0.04, 10.07, 21.53], [-9.3, 7.66, 21.36], [-11.17, 5.11, 21.41], [-9.35, 2.52, 21.4], [-9.24, 9.56, 21.4], [-11.17, 7.08, 21.42], [-9.44, 4.39, 21.48], [-0.02, 2.04, 21.4], [-8.45, 4.98, 23.17], [-6.52, 2.61, 23.07], [-8.43, 10.07, 23.03], [-6.58, 7.57, 23.06], [-6.46, 4.52, 23.1], [-8.42, 1.94, 23.0], [-6.7, 9.43, 23.05], [-8.41, 7.03, 22.89], [-11.16, 0.09, 24.94], [-9.53, 7.55, 24.28], [-0.03, 5.15, 24.52], [-9.64, 2.43, 24.37], [-9.24, 9.36, 24.55], [-0.14, 7.06, 24.56], [-9.51, 4.24, 24.76], [-0.28, 2.09, 24.54], [-1.12, 8.32, 44.07], [-2.98, 9.4, 44.34], [-2.97, 7.0, 44.33], [-2.98, 0.7, 42.75], [-1.11, 9.66, 42.54], [-1.11, 7.09, 42.52], [-1.11, 8.11, 40.65], [-2.98, 9.04, 40.66], [-2.97, 6.54, 40.77], [-2.98, 0.46, 38.97], [-1.11, 9.56, 38.97], [-1.11, 7.01, 38.97], [-1.11, 8.07, 37.2], [-2.98, 9.09, 37.2], [-2.98, 6.58, 37.2], [-2.98, 0.46, 35.42], [-1.11, 9.56, 35.42], [-1.11, 7.01, 35.42], [-1.11, 8.07, 33.65], [-2.98, 9.09, 33.65], [-2.98, 6.58, 33.65], [-2.98, 0.46, 31.88], [-1.11, 9.56, 31.88], [-1.11, 7.01, 31.88], [-1.12, 8.12, 30.17], [-3.03, 8.79, 30.58], [-2.6, 6.3, 29.9], [-2.73, 0.57, 27.89], [-1.76, 8.91, 28.36], [-0.86, 6.52, 27.88], [-1.12, 8.02, 26.48], [-1.72, 9.85, 26.08], [-3.11, 7.22, 26.19], [-1.12, 3.27, 44.07], [-2.98, 4.34, 44.34], [-2.97, 1.94, 44.33], [-2.98, 5.76, 42.75], [-1.11, 4.6, 42.54], [-1.11, 2.03, 42.52], [-1.11, 3.06, 40.65], [-2.98, 3.98, 40.66], [-2.97, 1.48, 40.77], [-2.98, 5.52, 38.97], [-1.11, 4.5, 38.97], [-1.11, 1.95, 38.97], [-1.11, 3.02, 37.2], [-2.98, 4.03, 37.2], [-2.98, 1.53, 37.2], [-2.98, 5.52, 35.42], [-1.11, 4.5, 35.42], [-1.11, 1.95, 35.42], [-1.11, 3.02, 33.65], [-2.98, 4.03, 33.65], [-2.98, 1.53, 33.65], [-2.98, 5.52, 31.88], [-1.11, 4.5, 31.88], [-1.11, 1.95, 31.88], [-1.17, 2.95, 30.09], [-3.02, 3.72, 30.54], [-2.56, 1.22, 29.89], [-2.82, 5.65, 28.02], [-1.87, 3.93, 28.24], [-0.82, 1.57, 27.96], [-0.96, 3.05, 26.4], [-1.44, 4.75, 25.56], [-3.06, 2.09, 26.21], [-4.85, 8.32, 44.07], [-6.71, 9.4, 44.34], [-6.7, 7.0, 44.33], [-6.7, 0.7, 42.75], [-4.84, 9.66, 42.54], [-4.84, 7.09, 42.52], [-4.84, 8.11, 40.65], [-6.7, 9.04, 40.66], [-6.7, 6.54, 40.77], [-6.7, 0.46, 38.97], [-4.84, 9.56, 38.97], [-4.84, 7.01, 38.97], [-4.84, 8.07, 37.2], [-6.7, 9.09, 37.2], [-6.7, 6.58, 37.2], [-6.7, 0.46, 35.42], [-4.84, 9.56, 35.42], [-4.84, 7.01, 35.42], [-4.84, 8.07, 33.65], [-6.7, 9.09, 33.65], [-6.7, 6.58, 33.65], [-6.7, 0.46, 31.88], [-4.84, 9.56, 31.88], [-4.84, 7.01, 31.88], [-4.83, 8.11, 30.16], [-6.59, 9.19, 30.09], [-6.78, 6.68, 30.07], [-6.4, 0.54, 28.34], [-4.6, 9.45, 28.18], [-4.61, 6.87, 28.4], [-5.11, 8.0, 26.72], [-6.55, 9.55, 26.45], [-6.81, 7.23, 27.3], [-4.85, 3.27, 44.07], [-6.71, 4.34, 44.34], [-6.7, 1.94, 44.33], [-6.7, 5.76, 42.75], [-4.84, 4.6, 42.54], [-4.84, 2.03, 42.52], [-4.84, 3.06, 40.65], [-6.7, 3.98, 40.66], [-6.7, 1.48, 40.77], [-6.7, 5.52, 38.97], [-4.84, 4.5, 38.97], [-4.84, 1.95, 38.97], [-4.84, 3.02, 37.2], [-6.7, 4.03, 37.2], [-6.7, 1.53, 37.2], [-6.7, 5.52, 35.42], [-4.84, 4.5, 35.42], [-4.84, 1.95, 35.42], [-4.84, 3.02, 33.65], [-6.7, 4.03, 33.65], [-6.7, 1.53, 33.65], [-6.7, 5.52, 31.88], [-4.84, 4.5, 31.88], [-4.84, 1.95, 31.88], [-4.84, 3.03, 30.13], [-6.62, 4.12, 30.12], [-6.74, 1.62, 30.08], [-6.46, 5.56, 28.37], [-4.7, 4.4, 28.26], [-4.59, 1.83, 28.36], [-5.06, 3.08, 26.63], [-6.58, 4.6, 26.26], [-6.81, 2.2, 27.19], [-8.57, 8.32, 44.07], [-10.43, 9.4, 44.34], [-10.43, 7.0, 44.33], [-10.43, 0.7, 42.75], [-8.57, 9.66, 42.54], [-8.56, 7.09, 42.52], [-8.57, 8.11, 40.65], [-10.43, 9.04, 40.66], [-10.43, 6.54, 40.77], [-10.43, 0.46, 38.97], [-8.57, 9.56, 38.97], [-8.57, 7.01, 38.97], [-8.57, 8.07, 37.2], [-10.43, 9.09, 37.2], [-10.43, 6.58, 37.2], [-10.43, 0.46, 35.42], [-8.57, 9.56, 35.42], [-8.57, 7.01, 35.42], [-8.57, 8.07, 33.65], [-10.43, 9.09, 33.65], [-10.43, 6.58, 33.65], [-10.43, 0.46, 31.88], [-8.57, 9.56, 31.88], [-8.57, 7.01, 31.88], [-8.55, 8.14, 30.1], [-10.45, 9.26, 29.97], [-10.52, 6.73, 30.22], [-10.19, 0.63, 28.41], [-8.33, 9.78, 28.42], [-9.09, 7.33, 28.34], [-8.5, 8.54, 26.6], [-10.53, 9.22, 26.9], [-8.89, 6.85, 25.76], [-8.57, 3.27, 44.07], [-10.43, 4.34, 44.34], [-10.43, 1.94, 44.33], [-10.43, 5.76, 42.75], [-8.57, 4.6, 42.54], [-8.56, 2.03, 42.52], [-8.57, 3.06, 40.65], [-10.43, 3.98, 40.66], [-10.43, 1.48, 40.77], [-10.43, 5.52, 38.97], [-8.57, 4.5, 38.97], [-8.57, 1.95, 38.97], [-8.57, 3.02, 37.2], [-10.43, 4.03, 37.2], [-10.43, 1.53, 37.2], [-10.43, 5.52, 35.42], [-8.57, 4.5, 35.42], [-8.57, 1.95, 35.42], [-8.57, 3.02, 33.65], [-10.43, 4.03, 33.65], [-10.43, 1.53, 33.65], [-10.43, 5.52, 31.88], [-8.57, 4.5, 31.88], [-8.57, 1.95, 31.88], [-8.55, 3.08, 30.17], [-10.45, 4.19, 30.02], [-10.52, 1.65, 30.21], [-10.25, 5.64, 28.47], [-8.33, 4.73, 28.38], [-8.97, 2.25, 28.42], [-8.54, 3.45, 26.67], [-10.54, 4.04, 27.22], [-9.31, 1.71, 25.99]], "relaxed_positions_A": [[-2.88, 4.99, 6.86], [-1.11, 2.71, 7.43], [-2.58, 0.13, 7.31], [-1.18, 7.66, 7.34], [-0.95, 4.47, 7.14], [-2.73, 1.93, 7.22], [-1.04, 9.41, 6.94], [-2.81, 6.93, 7.22], [-5.57, 10.06, 8.53], [-3.72, 7.6, 8.67], [-5.61, 5.1, 8.63], [-3.76, 2.55, 8.68], [-3.59, 9.51, 8.67], [-5.59, 7.06, 8.69], [-3.86, 4.41, 8.55], [-5.59, 2.03, 8.73], [-2.82, 5.04, 10.21], [-0.91, 2.62, 10.32], [-2.75, 0.04, 10.28], [-0.96, 7.6, 10.3], [-0.82, 4.52, 10.27], [-2.77, 2.01, 10.28], [-1.01, 9.48, 10.21], [-2.81, 7.12, 10.3], [-5.59, 10.11, 11.86], [-3.69, 7.68, 11.86], [-5.56, 5.11, 11.86], [-3.73, 2.54, 11.86], [-3.59, 9.58, 11.86], [-5.55, 7.07, 11.86], [-3.83, 4.41, 11.86], [-5.59, 2.08, 11.86], [-2.79, 5.05, 13.46], [-0.89, 2.63, 13.46], [-2.76, 0.05, 13.46], [-0.93, 7.6, 13.46], [-0.8, 4.53, 13.46], [-2.76, 2.01, 13.46], [-1.04, 9.47, 13.46], [-2.79, 7.13, 13.46], [-5.59, 10.11, 15.06], [-3.69, 7.68, 15.06], [-5.56, 5.11, 15.06], [-3.73, 2.54, 15.06], [-3.59, 9.58, 15.06], [-5.55, 7.07, 15.06], [-3.83, 4.41, 15.06], [-5.59, 2.08, 15.06], [-2.79, 5.05, 16.67], [-0.89, 2.63, 16.67], [-2.76, 0.05, 16.67], [-0.93, 7.6, 16.67], [-0.8, 4.53, 16.67], [-2.76, 2.01, 16.67], [-1.04, 9.47, 16.67], [-2.79, 7.13, 16.67], [-5.59, 10.11, 18.27], [-3.69, 7.68, 18.27], [-5.56, 5.11, 18.27], [-3.73, 2.54, 18.27], [-3.59, 9.58, 18.27], [-5.55, 7.07, 18.27], [-3.83, 4.41, 18.27], [-5.59, 2.08, 18.27], [-2.83, 5.01, 19.95], [-0.91, 2.62, 19.84], [-2.77, 0.06, 19.87], [-0.96, 7.6, 19.84], [-0.83, 4.52, 19.83], [-2.78, 2.04, 19.88], [-1.04, 9.48, 19.88], [-2.8, 7.09, 19.84], [-5.58, 10.07, 21.51], [-3.7, 7.64, 21.42], [-5.56, 5.1, 21.53], [-3.79, 2.57, 21.46], [-3.58, 9.55, 21.46], [-5.57, 7.06, 21.47], [-3.82, 4.44, 21.67], [-5.63, 2.06, 21.47], [-2.82, 4.99, 23.44], [-1.0, 2.63, 22.92], [-2.81, 10.11, 23.13], [-1.0, 7.62, 23.02], [-0.85, 4.52, 22.94], [-2.8, 1.98, 22.99], [-1.05, 9.49, 23.24], [-2.8, 7.04, 22.99], [-5.82, 0.08, 24.69], [-3.78, 7.69, 24.37], [-5.7, 5.17, 24.71], [-3.74, 2.44, 24.49], [-3.95, 9.5, 24.5], [-5.52, 7.05, 24.65], [-4.1, 4.27, 25.04], [-5.55, 2.06, 24.6], [-8.47, 4.99, 6.86], [-6.7, 2.71, 7.43], [-8.17, 0.13, 7.31], [-6.78, 7.66, 7.34], [-6.54, 4.47, 7.14], [-8.33, 1.93, 7.22], [-6.63, 9.41, 6.94], [-8.4, 6.93, 7.22], [-11.16, 10.06, 8.53], [-9.32, 7.6, 8.67], [-0.02, 5.1, 8.63], [-9.35, 2.55, 8.68], [-9.18, 9.51, 8.67], [-11.18, 7.06, 8.69], [-9.46, 4.41, 8.55], [-11.18, 2.03, 8.73], [-8.41, 5.04, 10.21], [-6.5, 2.62, 10.32], [-8.34, 0.04, 10.28], [-6.55, 7.6, 10.3], [-6.41, 4.52, 10.27], [-8.36, 2.01, 10.28], [-6.6, 9.48, 10.21], [-8.4, 7.12, 10.3], [-11.18, 10.11, 11.86], [-9.28, 7.68, 11.86], [-11.15, 5.11, 11.86], [-9.32, 2.54, 11.86], [-9.19, 9.58, 11.86], [-11.14, 7.07, 11.86], [-9.43, 4.41, 11.86], [-11.18, 2.08, 11.86], [-8.39, 5.05, 13.46], [-6.48, 2.63, 13.46], [-8.35, 0.05, 13.46], [-6.53, 7.6, 13.46], [-6.39, 4.53, 13.46], [-8.35, 2.01, 13.46], [-6.63, 9.47, 13.46], [-8.39, 7.13, 13.46], [-11.18, 10.11, 15.06], [-9.28, 7.68, 15.06], [-11.15, 5.11, 15.06], [-9.32, 2.54, 15.06], [-9.19, 9.58, 15.06], [-11.14, 7.07, 15.06], [-9.43, 4.41, 15.06], [-11.18, 2.08, 15.06], [-8.39, 5.05, 16.67], [-6.48, 2.63, 16.67], [-8.35, 0.05, 16.67], [-6.53, 7.6, 16.67], [-6.39, 4.53, 16.67], [-8.35, 2.01, 16.67], [-6.63, 9.47, 16.67], [-8.39, 7.13, 16.67], [-11.18, 10.11, 18.27], [-9.28, 7.68, 18.27], [-11.15, 5.11, 18.27], [-9.32, 2.54, 18.27], [-9.19, 9.58, 18.27], [-11.14, 7.07, 18.27], [-9.43, 4.41, 18.27], [-11.18, 2.08, 18.27], [-8.38, 5.03, 19.9], [-6.48, 2.62, 19.86], [-8.35, 0.05, 19.86], [-6.53, 7.6, 19.86], [-6.37, 4.52, 19.9], [-8.35, 2.01, 19.85], [-6.62, 9.48, 19.88], [-8.38, 7.1, 19.81], [-0.05, 10.07, 21.54], [-9.3, 7.66, 21.36], [-11.17, 5.12, 21.41], [-9.35, 2.53, 21.41], [-9.24, 9.56, 21.41], [-11.17, 7.09, 21.43], [-9.44, 4.4, 21.5], [-0.02, 2.04, 21.41], [-8.46, 4.97, 23.19], [-6.52, 2.61, 23.07], [-8.43, 10.08, 23.04], [-6.58, 7.58, 23.06], [-6.47, 4.52, 23.11], [-8.43, 1.95, 23.02], [-6.71, 9.44, 23.05], [-8.42, 7.02, 22.89], [-11.16, 0.08, 24.95], [-9.52, 7.56, 24.29], [-0.03, 5.15, 24.54], [-9.65, 2.43, 24.38], [-9.23, 9.36, 24.57], [-0.13, 7.06, 24.59], [-9.52, 4.22, 24.81], [-0.29, 2.08, 24.54], [-1.11, 8.31, 44.08], [-2.97, 9.39, 44.36], [-2.97, 6.99, 44.34], [-2.97, 0.69, 42.76], [-1.11, 9.65, 42.55], [-1.1, 7.08, 42.53], [-1.11, 8.1, 40.67], [-2.97, 9.03, 40.67], [-2.97, 6.53, 40.78], [-2.97, 0.45, 38.98], [-1.11, 9.55, 38.98], [-1.11, 7.0, 38.98], [-1.11, 8.07, 37.21], [-2.97, 9.08, 37.21], [-2.97, 6.58, 37.21], [-2.97, 0.45, 35.44], [-1.11, 9.55, 35.44], [-1.11, 7.0, 35.44], [-1.11, 8.07, 33.66], [-2.97, 9.08, 33.66], [-2.97, 6.58, 33.66], [-2.97, 0.45, 31.89], [-1.11, 9.55, 31.89], [-1.11, 7.0, 31.89], [-1.12, 8.11, 30.18], [-3.02, 8.78, 30.61], [-2.61, 6.3, 29.92], [-2.74, 0.56, 27.88], [-1.78, 8.89, 28.38], [-0.86, 6.51, 27.88], [-1.12, 8.01, 26.48], [-1.71, 9.86, 26.11], [-3.1, 7.22, 26.19], [-1.11, 3.26, 44.08], [-2.98, 4.33, 44.36], [-2.97, 1.94, 44.34], [-2.97, 5.75, 42.76], [-1.11, 4.59, 42.55], [-1.1, 2.03, 42.53], [-1.11, 3.05, 40.67], [-2.97, 3.97, 40.67], [-2.97, 1.47, 40.78], [-2.97, 5.51, 38.98], [-1.11, 4.5, 38.98], [-1.11, 1.94, 38.98], [-1.11, 3.01, 37.21], [-2.97, 4.02, 37.21], [-2.97, 1.52, 37.21], [-2.97, 5.51, 35.44], [-1.11, 4.5, 35.44], [-1.11, 1.94, 35.44], [-1.11, 3.01, 33.66], [-2.97, 4.02, 33.66], [-2.97, 1.52, 33.66], [-2.97, 5.51, 31.89], [-1.11, 4.5, 31.89], [-1.11, 1.94, 31.89], [-1.17, 2.92, 30.08], [-3.01, 3.71, 30.56], [-2.58, 1.22, 29.9], [-2.82, 5.64, 28.03], [-1.88, 3.92, 28.26], [-0.83, 1.57, 27.99], [-0.96, 3.02, 26.4], [-1.44, 4.72, 25.57], [-3.05, 2.1, 26.22], [-4.84, 8.31, 44.08], [-6.7, 9.39, 44.36], [-6.69, 6.99, 44.34], [-6.7, 0.69, 42.76], [-4.84, 9.65, 42.55], [-4.83, 7.08, 42.53], [-4.84, 8.1, 40.67], [-6.7, 9.03, 40.67], [-6.7, 6.53, 40.78], [-6.7, 0.45, 38.98], [-4.84, 9.55, 38.98], [-4.84, 7.0, 38.98], [-4.84, 8.07, 37.21], [-6.7, 9.08, 37.21], [-6.7, 6.58, 37.21], [-6.7, 0.45, 35.44], [-4.84, 9.55, 35.44], [-4.84, 7.0, 35.44], [-4.84, 8.07, 33.66], [-6.7, 9.08, 33.66], [-6.7, 6.58, 33.66], [-6.7, 0.45, 31.89], [-4.84, 9.55, 31.89], [-4.84, 7.0, 31.89], [-4.82, 8.1, 30.16], [-6.59, 9.17, 30.11], [-6.77, 6.67, 30.09], [-6.4, 0.54, 28.36], [-4.6, 9.43, 28.22], [-4.61, 6.84, 28.4], [-5.11, 7.98, 26.72], [-6.54, 9.55, 26.47], [-6.81, 7.23, 27.34], [-4.84, 3.26, 44.08], [-6.7, 4.33, 44.36], [-6.69, 1.94, 44.34], [-6.7, 5.75, 42.76], [-4.84, 4.59, 42.55], [-4.83, 2.03, 42.53], [-4.84, 3.05, 40.67], [-6.7, 3.97, 40.67], [-6.7, 1.47, 40.78], [-6.7, 5.51, 38.98], [-4.84, 4.5, 38.98], [-4.84, 1.94, 38.98], [-4.84, 3.01, 37.21], [-6.7, 4.02, 37.21], [-6.7, 1.52, 37.21], [-6.7, 5.51, 35.44], [-4.84, 4.5, 35.44], [-4.84, 1.94, 35.44], [-4.84, 3.01, 33.66], [-6.7, 4.02, 33.66], [-6.7, 1.52, 33.66], [-6.7, 5.51, 31.89], [-4.84, 4.5, 31.89], [-4.84, 1.94, 31.89], [-4.83, 3.02, 30.13], [-6.62, 4.11, 30.13], [-6.73, 1.62, 30.1], [-6.46, 5.54, 28.38], [-4.69, 4.39, 28.3], [-4.6, 1.8, 28.36], [-5.06, 3.07, 26.64], [-6.57, 4.61, 26.29], [-6.82, 2.18, 27.19], [-8.57, 8.31, 44.08], [-10.43, 9.39, 44.36], [-10.42, 6.99, 44.34], [-10.43, 0.69, 42.76], [-8.57, 9.65, 42.55], [-8.56, 7.08, 42.53], [-8.57, 8.1, 40.67], [-10.43, 9.03, 40.67], [-10.42, 6.53, 40.78], [-10.43, 0.45, 38.98], [-8.56, 9.55, 38.98], [-8.56, 7.0, 38.98], [-8.56, 8.07, 37.21], [-10.43, 9.08, 37.21], [-10.43, 6.58, 37.21], [-10.43, 0.45, 35.44], [-8.56, 9.55, 35.44], [-8.56, 7.0, 35.44], [-8.56, 8.07, 33.66], [-10.43, 9.08, 33.66], [-10.43, 6.58, 33.66], [-10.43, 0.45, 31.89], [-8.56, 9.55, 31.89], [-8.56, 7.0, 31.89], [-8.55, 8.13, 30.1], [-10.46, 9.25, 29.98], [-10.52, 6.72, 30.24], [-10.2, 0.61, 28.41], [-8.33, 9.76, 28.44], [-9.1, 7.3, 28.35], [-8.49, 8.53, 26.61], [-10.53, 9.18, 26.93], [-8.85, 6.85, 25.75], [-8.57, 3.26, 44.08], [-10.43, 4.33, 44.36], [-10.42, 1.94, 44.34], [-10.43, 5.75, 42.76], [-8.57, 4.59, 42.55], [-8.56, 2.03, 42.53], [-8.57, 3.05, 40.67], [-10.43, 3.97, 40.67], [-10.42, 1.47, 40.78], [-10.43, 5.51, 38.98], [-8.56, 4.5, 38.98], [-8.56, 1.94, 38.98], [-8.56, 3.01, 37.21], [-10.43, 4.02, 37.21], [-10.43, 1.52, 37.21], [-10.43, 5.51, 35.44], [-8.56, 4.5, 35.44], [-8.56, 1.94, 35.44], [-8.56, 3.01, 33.66], [-10.43, 4.02, 33.66], [-10.43, 1.52, 33.66], [-10.43, 5.51, 31.89], [-8.56, 4.5, 31.89], [-8.56, 1.94, 31.89], [-8.55, 3.07, 30.17], [-10.45, 4.18, 30.04], [-10.5, 1.64, 30.22], [-10.26, 5.62, 28.49], [-8.35, 4.71, 28.4], [-8.96, 2.22, 28.44], [-8.56, 3.44, 26.69], [-10.55, 4.01, 27.25], [-9.35, 1.7, 26.01]], "largest_force_eV_per_A": 0.015}, "notes_on_the_results": {"warnings": ["The joined cell has rearranged, moving an atom of O in ZrO₂ by 2.0 Å, and another search could end elsewhere.", "The crystals have begun to react or mix, and the values include that. These atoms have lost at least half of their shortest bonds to their own crystal, and are bonded to the other: 1 O of ZrO₂ (from Zr to Al)."]}, "run_times": ["structure search with the learned potential PET-MAD and D3 (390 atoms): 2,180 s on 16 vCPUs (AMD EPYC).", "r²SCAN+rVV10 potentials and edges of a bulk crystal in our DFT code, 2 runs (6 to 8 atoms): 4 s each on 16 vCPUs (AMD EPYC).", "HSE06 band edges of a bulk crystal in our DFT code, 2 runs (6 to 8 atoms): 6 to 8 s each on 16 vCPUs (AMD EPYC).", "r²SCAN+rVV10 relaxation of a slab in our DFT code, 3 runs (192 to 390 atoms): 101 to 1,675 s each on 16 vCPUs (AMD EPYC).", "r²SCAN+rVV10 single point of a slab in our DFT code, 3 runs (192 to 390 atoms): 34 to 388 s each on 16 vCPUs (AMD EPYC)."]}